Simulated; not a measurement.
{"series": "Paramagnetic Pd on a site of a group-IV crystal, at the charge +1, with S = 1/2", "what_changes": "the host or the site, and with them perhaps the atom that holds the spin", "about": "These values are gathered from the members' own records, and the series may have further members that aren't given here. A pair of members is compared in the methods that have both. The methods disagree on it if two put it in opposite orders, each by more than any stated margin, and it's otherwise too close to tell if one is within that margin. Signs are counted likewise. A percentage is null where the mean size is within the margin. Agreement between methods doesn't show that they're right.", "quantities": [{"quantity": "the isotropic hyperfine coupling of ¹⁰⁵Pd, in MHz", "methods_and_checks": ["These are calculated by DFT in VASP, in HSE06, a dielectric-dependent PBE0, r²SCAN and PBEsol, all at HSE06's static structure, with no spin–orbit coupling. Even in the hybrids, a small isotropic part can be off by tens of per cent or more for that reason, as each record's tests on radicals show. Each cell has one k-point. For the same spin density a coupling goes as 1/S. Against measured couplings, HSE06's median error in size was 7% for nuclei other than transition-metal guests' own, which passed our check, and 39% for those, which missed it: d³ and d⁵ ions were too small, and the d⁷ and d⁸ ions of Co, Ni and Cu too large."], "members": [{"member": "Pd_C(+1) in diamond", "HSE06": -11.3, "DD-PBE0": -12.5, "r²SCAN": -4.55, "PBEsol": -20.9}, {"member": "Pd_Si(+1) in 4H-SiC", "note": "on the hexagonal site of Si", "HSE06": 39.1, "DD-PBE0": 32.8, "r²SCAN": 36.5, "PBEsol": 16.5}, {"member": "Pd_Si(+1) in SiGe, ordered as zinc blende (the real alloy is random)", "note": "its own record has a further note. The energy changes little in HSE06 as the spin is shared otherwise among its atoms, so a real centre may share it otherwise, or show an average.", "HSE06": 13.6, "DD-PBE0": 8.89, "r²SCAN": 15.3, "PBEsol": 2.71}, {"member": "Pd_Si(+1) in silicon", "note": "its own record has a further note; perhaps not the lowest state. The energy changes little in HSE06 as the spin is shared otherwise among its atoms, so a real centre may share it otherwise, or show an average.", "HSE06": 3.54, "DD-PBE0": 5.3, "r²SCAN": 9.69, "PBEsol": 1.37}], "agreement": {"margin": 1.0, "all methods": {"on_each_member's_sign": {"agree": 4, "disagree": 0}, "on_each_pair's_order": {"agree": 6, "disagree": 0}}, "DD-PBE0 against HSE06": {"on_each_member's_sign": {"agree": 4, "disagree": 0}, "on_each_pair's_order": {"agree": 6, "disagree": 0}, "mean_difference": -2.61, "mean_absolute_difference_as_percent_of_the_mean_size": 20.7, "mean_absolute_difference_in_changes_between_members_as_percent_of_their_mean_size": 17.2}, "r²SCAN against HSE06": {"on_each_member's_sign": {"agree": 4, "disagree": 0}, "on_each_pair's_order": {"agree": 6, "disagree": 0}, "mean_difference": 3.0, "mean_absolute_difference_as_percent_of_the_mean_size": 25.5, "mean_absolute_difference_in_changes_between_members_as_percent_of_their_mean_size": 20.2}, "PBEsol against HSE06": {"on_each_member's_sign": {"agree": 4, "disagree": 0}, "on_each_pair's_order": {"agree": 6, "disagree": 0}, "mean_difference": -11.3, "mean_absolute_difference_as_percent_of_the_mean_size": 67.0, "mean_absolute_difference_in_changes_between_members_as_percent_of_their_mean_size": 38.8}}}, {"quantity": "the net spin in the space that is nearer to the guest than to any other atom, in electrons", "methods_and_checks": ["These are calculated by DFT in VASP, in HSE06, a dielectric-dependent PBE0, r²SCAN and PBEsol, all at HSE06's static structure, with no spin–orbit coupling. Even in the hybrids, a small isotropic part can be off by tens of per cent or more for that reason, as each record's tests on radicals show. Each cell has one k-point. For the same spin density a coupling goes as 1/S. Against measured couplings, HSE06's median error in size was 7% for nuclei other than transition-metal guests' own, which passed our check, and 39% for those, which missed it: d³ and d⁵ ions were too small, and the d⁷ and d⁸ ions of Co, Ni and Cu too large."], "members": [{"member": "Pd_C(+1) in diamond", "HSE06": 0.198, "DD-PBE0": 0.2, "r²SCAN": 0.195, "PBEsol": 0.202}, {"member": "Pd_Si(+1) in 4H-SiC", "note": "on the hexagonal site of Si", "HSE06": 0.256, "DD-PBE0": 0.258, "r²SCAN": 0.261, "PBEsol": 0.251}, {"member": "Pd_Si(+1) in SiGe, ordered as zinc blende (the real alloy is random)", "note": "its own record has a further note. The energy changes little in HSE06 as the spin is shared otherwise among its atoms, so a real centre may share it otherwise, or show an average.", "HSE06": 0.191, "DD-PBE0": 0.18, "r²SCAN": 0.191, "PBEsol": 0.162}, {"member": "Pd_Si(+1) in silicon", "note": "its own record has a further note; perhaps not the lowest state. The energy changes little in HSE06 as the spin is shared otherwise among its atoms, so a real centre may share it otherwise, or show an average.", "HSE06": 0.17, "DD-PBE0": 0.162, "r²SCAN": 0.165, "PBEsol": 0.149}], "agreement": {"margin": 0.02, "all methods": {"on_each_member's_sign": {"agree": 4, "disagree": 0}, "on_each_pair's_order": {"agree": 4, "disagree": 0, "too_close_to_tell": 2}}, "DD-PBE0 against HSE06": {"on_each_member's_sign": {"agree": 4, "disagree": 0}, "on_each_pair's_order": {"agree": 4, "disagree": 0, "too_close_to_tell": 2}, "mean_difference": -0.00375, "mean_absolute_difference_as_percent_of_the_mean_size": 2.8, "mean_absolute_difference_in_changes_between_members_as_percent_of_their_mean_size": 18.5}, "r²SCAN against HSE06": {"on_each_member's_sign": {"agree": 4, "disagree": 0}, "on_each_pair's_order": {"agree": 5, "disagree": 0, "too_close_to_tell": 1}, "mean_difference": -0.00075, "mean_absolute_difference_as_percent_of_the_mean_size": 1.6, "mean_absolute_difference_in_changes_between_members_as_percent_of_their_mean_size": 12.5}, "PBEsol against HSE06": {"on_each_member's_sign": {"agree": 4, "disagree": 0}, "on_each_pair's_order": {"agree": 4, "disagree": 0, "too_close_to_tell": 2}, "mean_difference": -0.0128, "mean_absolute_difference_as_percent_of_the_mean_size": 7.2, "mean_absolute_difference_in_changes_between_members_as_percent_of_their_mean_size": 43.4}}}]}